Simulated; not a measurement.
{"series": "The 180° wall on (10-10), the zigzag inversion boundary IDB*, in AlN with about 8% of its Al replaced, in arrangement 3", "what_changes": "the guests", "about": "These values are gathered from the members' own records, and the series may have further members that aren't given here. A pair of members is compared in the methods that have both. The methods disagree on it if two put it in opposite orders, each by more than any stated margin, and it's otherwise too close to tell if one is within that margin. Signs are counted likewise. A percentage is null where the mean size is within the margin. Agreement between methods doesn't show that they're right.", "quantities": [{"quantity": "the wall's energy, in mJ/m²", "methods_and_checks": ["Plane-wave PAW DFT at 0 K in the DFT code. The structures are r²SCAN+rVV10's, and the other methods are single points on those, scaled to their own lattices. No directly measured wall energy was found to check these against."], "members": [{"member": "B", "r²SCAN+rVV10": 251.0, "r²SCAN": 238.0, "PBEsol": 245.0, "LDA": 259.0, "HSE06": 240.0}, {"member": "Ga", "r²SCAN+rVV10": 266.0, "r²SCAN": 253.0, "PBEsol": 260.0, "LDA": 275.0, "HSE06": 256.0}, {"member": "Sc", "r²SCAN+rVV10": 237.0, "r²SCAN": 225.0, "PBEsol": 230.0, "LDA": 242.0, "HSE06": 227.0}, {"member": "Y", "r²SCAN+rVV10": 234.0, "r²SCAN": 222.0, "PBEsol": 225.0, "LDA": 238.0, "HSE06": 223.0}], "agreement": {"margin": 10.0, "all methods": {"on_each_member's_sign": {"agree": 4, "disagree": 0}, "on_each_pair's_order": {"agree": 5, "disagree": 0, "too_close_to_tell": 1}}, "r²SCAN against r²SCAN+rVV10": {"on_each_member's_sign": {"agree": 4, "disagree": 0}, "on_each_pair's_order": {"agree": 5, "disagree": 0, "too_close_to_tell": 1}, "mean_difference": -12.5, "mean_absolute_difference_as_percent_of_the_mean_size": 5.1, "mean_absolute_difference_in_changes_between_members_as_percent_of_their_mean_size": 3.6}, "PBEsol against r²SCAN+rVV10": {"on_each_member's_sign": {"agree": 4, "disagree": 0}, "on_each_pair's_order": {"agree": 5, "disagree": 0, "too_close_to_tell": 1}, "mean_difference": -7.0, "mean_absolute_difference_as_percent_of_the_mean_size": 2.8, "mean_absolute_difference_in_changes_between_members_as_percent_of_their_mean_size": 9.1}, "LDA against r²SCAN+rVV10": {"on_each_member's_sign": {"agree": 4, "disagree": 0}, "on_each_pair's_order": {"agree": 5, "disagree": 0, "too_close_to_tell": 1}, "mean_difference": 6.5, "mean_absolute_difference_as_percent_of_the_mean_size": 2.6, "mean_absolute_difference_in_changes_between_members_as_percent_of_their_mean_size": 16.4}, "HSE06 against r²SCAN+rVV10": {"on_each_member's_sign": {"agree": 4, "disagree": 0}, "on_each_pair's_order": {"agree": 5, "disagree": 0, "too_close_to_tell": 1}, "mean_difference": -10.5, "mean_absolute_difference_as_percent_of_the_mean_size": 4.3, "mean_absolute_difference_in_changes_between_members_as_percent_of_their_mean_size": 3.6}}}, {"quantity": "the mean barrier to one step of the wall, in mJ/m²", "methods_and_checks": ["Plane-wave PAW DFT at 0 K in the DFT code. The structures are r²SCAN+rVV10's, and the other methods are single points on those, scaled to their own lattices. These barriers are for a periodic cell, and none has been checked against a measurement. In AlN eight defects' effects on one changed by 100% of their mean size, on average, in a cell of twice the area. The wall was held flat, so that all the rows of atoms in one plane reverse together. A wall that moves row by row meets lower barriers."], "members": [{"member": "B", "r²SCAN+rVV10": 512.0, "r²SCAN": 510.0, "PBEsol": 474.0, "LDA": 498.0, "HSE06": 508.0}, {"member": "Ga", "r²SCAN+rVV10": 559.0, "r²SCAN": 558.0, "PBEsol": 513.0, "LDA": 540.0, "HSE06": 553.0}, {"member": "Sc", "r²SCAN+rVV10": 530.0, "r²SCAN": 529.0, "PBEsol": 481.0, "LDA": 507.0, "HSE06": 523.0}, {"member": "Y", "r²SCAN+rVV10": 538.0, "r²SCAN": 536.0, "PBEsol": 490.0, "LDA": 515.0, "HSE06": 529.0}], "agreement": {"margin": 10.0, "all methods": {"on_each_member's_sign": {"agree": 4, "disagree": 0}, "on_each_pair's_order": {"agree": 4, "disagree": 0, "too_close_to_tell": 2}}, "r²SCAN against r²SCAN+rVV10": {"on_each_member's_sign": {"agree": 4, "disagree": 0}, "on_each_pair's_order": {"agree": 5, "disagree": 0, "too_close_to_tell": 1}, "mean_difference": -1.5, "mean_absolute_difference_as_percent_of_the_mean_size": 0.3, "mean_absolute_difference_in_changes_between_members_as_percent_of_their_mean_size": 2.7}, "PBEsol against r²SCAN+rVV10": {"on_each_member's_sign": {"agree": 4, "disagree": 0}, "on_each_pair's_order": {"agree": 4, "disagree": 0, "too_close_to_tell": 2}, "mean_difference": -45.2, "mean_absolute_difference_as_percent_of_the_mean_size": 8.5, "mean_absolute_difference_in_changes_between_members_as_percent_of_their_mean_size": 23.5}, "LDA against r²SCAN+rVV10": {"on_each_member's_sign": {"agree": 4, "disagree": 0}, "on_each_pair's_order": {"agree": 4, "disagree": 0, "too_close_to_tell": 2}, "mean_difference": -19.8, "mean_absolute_difference_as_percent_of_the_mean_size": 3.7, "mean_absolute_difference_in_changes_between_members_as_percent_of_their_mean_size": 20.8}, "HSE06 against r²SCAN+rVV10": {"on_each_member's_sign": {"agree": 4, "disagree": 0}, "on_each_pair's_order": {"agree": 5, "disagree": 0, "too_close_to_tell": 1}, "mean_difference": -6.5, "mean_absolute_difference_as_percent_of_the_mean_size": 1.2, "mean_absolute_difference_in_changes_between_members_as_percent_of_their_mean_size": 10.7}}}]}